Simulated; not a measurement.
{"material": "Im-3m Ra(110) on Fm-3m NaI(110)", "family": "metals on semiconductors and insulators", "design": {"substrate": "NaI", "film": "Ra", "fit": 1}, "method": "One abrupt interface between two stoichiometric slabs in vacuum, at 0 K, with the film strained to the substrate. Indices are on the axes of each space group's standard setting. Each crystal was relaxed beforehand in r²SCAN+rVV10 in VASP. The learned potential PET-MAD ranked its faces and endings, and with D3 chose the arrangement, and but for magnetic metals and some other magnets set the film's thinning and inner displacements and each slab's far face, which DFT holds as they are. r²SCAN+rVV10 in our DFT code (PAW, 480 eV, dipole correction) relaxed up to 6 Å on each side of the interface, and the same atoms of each slab alone, for up to three pairs of endings. The values are those of the pair with the highest work of separation less the cost of its two cuts, which is the potential's less what the bare slabs gain in DFT. Band edges are those of the unstrained bulk crystals in HSE06, plus any spin–orbit shift from r²SCAN in VASP, lined up by the atoms' potentials in each slab's middle, and followed to the interface along any field there.", "check_against_measurements": {"summary": "The barriers were compared with published measurements on 249 pairs, whatever face was measured and with a pair's two barriers related by its measured gap, and were 0.45 eV off for electrons and 0.53 for holes (root mean square), with the largest misses on wide gaps. Their differences between two substrates under one metal beat predicting none, though for electrons only narrowly without the gaps of over 5 eV, but those between two metals on one substrate didn't: they were 0.44 eV off against 0.38, though 70% of those measured at 0.2 eV or more had the right sign. The works were compared with those of 62 pairs, mostly from liquid drops on ceramics or glass and then raised by 28% (the median by which the solid metals' calculated surface energies exceed their liquids' measured surface tensions), and were 0.76 J/m² too high on average, most of all on nitrides, SiC and diamond, and their differences were worse than predicting none (1.04 against 0.54 J/m²). The dipole is unchecked. Where two metals' barriers were calculated to differ by 0.65 eV or more, the measured difference was typically a third of that, so a ranking of metals is the calculation's, and may not hold in real contacts. The 25 electron barriers that were calculated at 0.6 eV or less, with 1.5 eV or more for holes, were 0.5 eV too low on average. About a fifth of the library was added after this comparison: most of its magnets, ordered alloys and semimetals, every crystal of over 24 atoms, and those with Pr, Nd or a noble gas. Eleven electron barriers with those metals, seven of them Cr's, were then 0.77 eV off, or 0.43 without Cr on BN, which was 2.2 eV too low. Three more were stopped unfinished.", "properties": {"electron barrier": {"bar": "missed, with an error in a change of substrate of 0.63 eV, against a bar of 0.40 and 1.31 for predicting no change", "least_change_taken_as_resolved": "0.65 eV"}, "hole barrier": {"bar": "missed, with an error in a change of substrate of 0.80 eV, against a bar of 0.40 and 1.71 for predicting no change", "least_change_taken_as_resolved": "0.8 eV"}}, "failed": {"a barrier's change between two metals on one substrate": "an error of 0.44 eV, against a bar of 0.40 and 0.38 for predicting no change", "work of separation": "an error in a change of 1.04 J/m², against a bar of 0.45 and 0.54 for predicting no change"}}, "known_limit": "Against measurements of liquid metals on crystals with a gap, this method's works of separation did worse than predicting no change. They are those of ideal, clean faces, and can be many times the measured ones, above all on diamond, SiC and nitrides. Our DFT code often warns that a k-mesh, which is shifted off Γ, lacks the crystal's symmetry. For 107 bulk crystals with that warning, the HSE06 gaps were within 0.1 eV of VASP's. Its effect on the slabs is untested.", "warnings": ["Nothing tests how far the two crystals would react in time, or whether this interface could be grown. Other faces, endings or oxygen contents can give very different values."], "substrate": {"formula": "NaI", "space_group": "Fm-3m", "lattice_lengths_A": [6.381, 6.381, 6.381], "face": "(110)", "cells_in_the_ending": 1, "outer_planes_before_relaxing": "NaI, NaI at 2.3 Å", "on_the_relaxed_bare_face": "each element's outermost atom lies at a depth of 0.0 Å for I and 0.3 Å for Na", "hse06_gap_eV": 4.47, "r2scan_rvv10_gap_without_spin_orbit_coupling_eV": 4.49, "spin_orbit_coupling_included": true, "bare_ionisation_energy_eV": 6.17, "bare_electron_affinity_eV": 1.7}, "film": {"formula": "Ra", "space_group": "Im-3m", "lattice_lengths_A": [5.197, 5.197, 5.197], "face": "(110)", "cells_in_the_ending": 1, "outer_planes_before_relaxing": "Ra, Ra at 3.7 Å", "note": "The lattice lengths are the unstrained crystal's, and the bare levels the strained film's.", "bare_work_function_eV": 2.35}, "fit": "3 cells of Ra(110) on 2 of NaI(110), with [1-1-1] along [1-10], in 57.6 Å² and 44 atoms; the film is strained by +0.2% and +0.2% in the plane and +0.3% along its normal", "values": {"electron_barrier_eV": 0.61, "hole_barrier_eV": 3.85, "work_of_separation_J_per_m2": 0.36, "shortest_distance_across_A": 3.69, "interface_dipole_eV": 0.03}, "standard_errors": {}, "definitions": {"electron_barrier_eV": "The substrate's conduction edge less the Fermi level.", "hole_barrier_eV": "The Fermi level less the substrate's valence edge.", "work_of_separation_J_per_m2": "The energy to part the interface into two relaxed slabs, with the film still strained.", "shortest_distance_across_A": "The shortest distance between an atom of the substrate and one of the film.", "interface_dipole_eV": "How far joining raises the film's levels against the substrate's, from where a common vacuum level puts them."}, "search": ["the learned potential PET-MAD, with D3's dispersion, relaxed 32 placings, and has a work of separation of 0.52 J/m² for this one", "NaI ends, before relaxing and in one cell of its face, in NaI, NaI at 2.3 Å"], "other_endings": [], "bonding": "shortest distance across 3.69 Å (Ra–I, the film's atom first); contacts within 1.17 times their covalent radii and 0.7 Å of both atoms' shortest: Ra–I 5.2 per nm² at 3.69–3.83 Å, Ra–Na 6.9 per nm² at 3.96–4.42 Å", "structure": {"cell_A": [[4.512, 0.0, 0.0], [0.0, 12.762, 0.0], [0.0, 0.0, 44.8]], "symbols": "Na I Na I Na I Na I Na I Na I Na I Na I Na I Na I Na I Na I Na I Na I Na I Na I Ra Ra Ra Ra Ra Ra Ra Ra Ra Ra Ra Ra", "substrate_atoms": 32, "positions_from_the_learned_potential_A": [[2.25, 3.2, 7.47], [2.26, 0.0, 7.21], [0.0, 0.0, 9.4], [4.51, 3.19, 9.53], [2.26, 3.19, 11.75], [2.26, 0.0, 11.75], [0.0, 0.0, 14.0], [0.0, 3.19, 14.0], [2.26, 3.19, 16.26], [2.26, 0.0, 16.26], [4.5, 12.76, 18.35], [0.0, 3.2, 18.57], [2.26, 3.2, 20.7], [2.18, 0.0, 20.68], [4.39, 0.02, 22.67], [4.5, 3.12, 23.14], [2.25, 9.58, 7.47], [2.26, 6.38, 7.21], [0.0, 6.38, 9.4], [4.51, 9.57, 9.53], [2.26, 9.57, 11.75], [2.26, 6.38, 11.75], [0.0, 6.38, 14.0], [0.0, 9.57, 14.0], [2.26, 9.57, 16.26], [2.26, 6.38, 16.26], [0.01, 6.39, 18.38], [0.01, 9.56, 18.59], [2.29, 9.56, 20.74], [2.32, 6.38, 20.77], [0.09, 6.36, 22.83], [0.14, 9.65, 23.18], [0.75, 6.26, 37.59], [3.78, 8.4, 33.68], [0.76, 6.26, 29.92], [3.32, 8.3, 26.23], [3.76, 2.01, 37.59], [2.28, 4.15, 33.68], [3.74, 2.04, 29.97], [2.02, 3.93, 26.1], [2.25, 10.52, 37.59], [0.78, 12.66, 33.68], [2.29, 10.53, 30.03], [0.68, 12.43, 26.57]], "relaxed_positions_A": [[2.25, 3.2, 7.47], [2.26, 0.0, 7.21], [0.0, 0.0, 9.4], [4.51, 3.19, 9.53], [2.26, 3.19, 11.75], [2.26, 0.0, 11.75], [0.0, 0.0, 14.0], [0.0, 3.19, 14.0], [2.26, 3.19, 16.26], [2.26, 0.0, 16.26], [4.48, 12.75, 18.49], [0.02, 3.19, 18.52], [2.31, 3.19, 20.78], [2.19, -0.01, 20.73], [4.35, -0.01, 22.92], [4.61, 3.13, 23.02], [2.25, 9.58, 7.47], [2.26, 6.38, 7.21], [0.0, 6.38, 9.4], [4.51, 9.57, 9.53], [2.26, 9.57, 11.75], [2.26, 6.38, 11.75], [0.0, 6.38, 14.0], [0.0, 9.57, 14.0], [2.26, 9.57, 16.26], [2.26, 6.38, 16.26], [0.05, 6.38, 18.55], [0.04, 9.56, 18.53], [2.36, 9.55, 20.82], [2.37, 6.37, 20.85], [0.2, 6.36, 23.16], [0.17, 9.61, 23.08], [0.68, 6.3, 37.57], [3.71, 8.44, 33.66], [0.47, 6.22, 29.76], [2.91, 8.53, 26.12], [3.68, 2.05, 37.57], [2.2, 4.19, 33.66], [3.49, 2.0, 30.07], [2.36, 3.93, 26.01], [2.18, 10.56, 37.57], [0.7, 12.69, 33.66], [2.16, 10.4, 30.09], [0.61, 12.58, 26.8]], "largest_force_eV_per_A": 0.052}, "run_times": ["structure search with the learned potential PET-MAD and D3 (44 atoms): 70 s on 16 vCPUs (AMD EPYC).", "r²SCAN+rVV10 potentials and edges of a bulk crystal in our DFT code (2 atoms): 7 s on 16 vCPUs (Intel Xeon).", "HSE06 band edges of a bulk crystal in our DFT code (2 atoms): 5 s on 16 vCPUs (AMD EPYC).", "r²SCAN+rVV10 relaxation of a slab in our DFT code, 2 runs (12 to 44 atoms): 112 to 923 s each on 16 vCPUs (Intel Xeon).", "r²SCAN+rVV10 single point of a slab in our DFT code, 2 runs (12 to 44 atoms): 60 to 845 s each on 16 vCPUs (AMD EPYC, Intel Xeon).", "r²SCAN+rVV10 relaxation of a slab in our DFT code (32 atoms): 49 s on 16 vCPUs (Intel Xeon).", "r²SCAN+rVV10 single point of a slab in our DFT code (32 atoms): 88 s on 16 vCPUs (Intel Xeon)."]}